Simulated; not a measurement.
{"material": "P4₂/nmc Nb₄O₅(100) on Amm2 BaTiO₃(010)", "family": "metals on semiconductors and insulators", "design": {"substrate": "BaTiO3 Amm2", "film": "Nb4O5", "fit": 1}, "method": "One abrupt interface between two stoichiometric slabs in vacuum, at 0 K, with the film strained to the substrate. Indices are on the axes of each space group's standard setting. Each crystal was relaxed beforehand in r²SCAN+rVV10 in VASP. The learned potential PET-MAD ranked its faces and endings, and with D3 chose the arrangement, and but for magnetic metals and some other magnets set the film's thinning and inner displacements and each slab's far face, which DFT holds as they are. r²SCAN+rVV10 in our DFT code (PAW, 480 eV, dipole correction) relaxed up to 6 Å on each side of the interface, and the same atoms of each slab alone, for up to three pairs of endings. The values are those of the pair with the highest work of separation less the cost of its two cuts, which is the potential's less what the bare slabs gain in DFT. Band edges are those of the unstrained bulk crystals in HSE06, plus any spin–orbit shift from r²SCAN in VASP, lined up by the atoms' potentials in each slab's middle, and followed to the interface along any field there.", "check_against_measurements": {"summary": "The barriers were compared with published measurements on 249 pairs, whatever face was measured and with a pair's two barriers related by its measured gap, and were 0.45 eV off for electrons and 0.53 for holes (root mean square), with the largest misses on wide gaps. Their differences between two substrates under one metal beat predicting none, though for electrons only narrowly without the gaps of over 5 eV, but those between two metals on one substrate didn't: they were 0.44 eV off against 0.38, though 70% of those measured at 0.2 eV or more had the right sign. The works were compared with those of 62 pairs, mostly from liquid drops on ceramics or glass and then raised by 28% (the median by which the solid metals' calculated surface energies exceed their liquids' measured surface tensions), and were 0.76 J/m² too high on average, most of all on nitrides, SiC and diamond, and their differences were worse than predicting none (1.04 against 0.54 J/m²). The dipole is unchecked. Where two metals' barriers were calculated to differ by 0.65 eV or more, the measured difference was typically a third of that, so a ranking of metals is the calculation's, and may not hold in real contacts. The 25 electron barriers that were calculated at 0.6 eV or less, with 1.5 eV or more for holes, were 0.5 eV too low on average. About a fifth of the library was added after this comparison: most of its magnets, ordered alloys and semimetals, every crystal of over 24 atoms, and those with Pr, Nd or a noble gas. Eleven electron barriers with those metals, seven of them Cr's, were then 0.77 eV off, or 0.43 without Cr on BN, which was 2.2 eV too low. Three more were stopped unfinished.", "properties": {"electron barrier": {"bar": "missed, with an error in a change of substrate of 0.63 eV, against a bar of 0.40 and 1.31 for predicting no change", "least_change_taken_as_resolved": "0.65 eV"}, "hole barrier": {"bar": "missed, with an error in a change of substrate of 0.80 eV, against a bar of 0.40 and 1.71 for predicting no change", "least_change_taken_as_resolved": "0.8 eV"}}, "failed": {"a barrier's change between two metals on one substrate": "an error of 0.44 eV, against a bar of 0.40 and 0.38 for predicting no change", "work of separation": "an error in a change of 1.04 J/m², against a bar of 0.45 and 0.54 for predicting no change"}}, "known_limit": "Against measurements of liquid metals on crystals with a gap, this method's works of separation did worse than predicting no change. They are those of ideal, clean faces, and can be many times the measured ones, above all on diamond, SiC and nitrides.", "warnings": ["Nothing tests how far the two crystals would react in time, or whether this interface could be grown. Other faces, endings or oxygen contents can give very different values."], "caution": "Some of these results are doubtful; see the notes after them.", "substrate": {"formula": "BaTiO3", "space_group": "Amm2", "lattice_lengths_A": [3.972, 5.668, 5.683], "face": "(010)", "cells_in_the_ending": 1, "outer_planes_before_relaxing": "O, BaTiO at 1.4 Å, O₂ at 2.8 Å (the cut goes through a plane of O₂, and leaves it partly filled, with O)", "on_the_relaxed_bare_face": "each element's outermost atom lies at a depth of 0.0 Å for O, 1.1 Å for Ba and 1.2 Å for Ti", "hse06_gap_eV": 3.52, "r2scan_rvv10_gap_without_spin_orbit_coupling_eV": 2.44, "spin_orbit_coupling_included": true, "bare_ionisation_energy_eV": 6.99, "bare_electron_affinity_eV": 3.47}, "film": {"formula": "Nb4O5", "space_group": "P4_2/nmc", "lattice_lengths_A": [6.645, 6.645, 4.8], "face": "(100)", "cells_in_the_ending": 1, "outer_planes_before_relaxing": "Nb₂O, NbO₂ at 1.4 Å, NbO₂ at 1.9 Å", "on_the_relaxed_bare_face": "each element's outermost atom lies at a depth of 0.0 Å for O and 0.5 Å for Nb", "note": "The lattice lengths are the unstrained crystal's, and the bare levels the strained film's.", "bare_work_function_eV": 3.61}, "fit": "2 cells of Nb₄O₅(100) on 3 of BaTiO₃(010), with [010] along [10-1], in 67.7 Å² and 177 atoms; the film is strained by +4.5% and +1.6% in the plane and −2.4% along its normal", "values": {"electron_barrier_eV": 0.14, "hole_barrier_eV": 3.37, "work_of_separation_J_per_m2": 2.31, "shortest_distance_across_A": 1.91, "interface_dipole_eV": -0.01}, "standard_errors": {"electron_barrier_eV": 0.2, "hole_barrier_eV": 0.2, "interface_dipole_eV": 0.2}, "definitions": {"electron_barrier_eV": "The substrate's conduction edge less the Fermi level.", "hole_barrier_eV": "The Fermi level less the substrate's valence edge.", "work_of_separation_J_per_m2": "The energy to part the interface into two relaxed slabs, with the film still strained.", "shortest_distance_across_A": "The shortest distance between an atom of the substrate and one of the film.", "interface_dipole_eV": "How far joining raises the film's levels against the substrate's, from where a common vacuum level puts them.", "standard_errors": "Rough allowances for tied endings, a field in a slab, charge in r²SCAN's bands or a semimetal's gap on the k-mesh. They aren't statistical, and leave out the method's own error."}, "search": ["the learned potential PET-MAD, with D3's dispersion, relaxed 48 placings of 3 pairs of endings, and has a work of separation of 2.50 J/m² for this one", "BaTiO₃ ends, before relaxing and in one cell of its face, in O, BaTiO at 1.4 Å, O₂ at 2.8 Å (the cut goes through a plane of O₂, and leaves it partly filled, with O)", "Nb₄O₅ ends, before relaxing and in one cell of its face, in Nb₂O, NbO₂ at 1.4 Å, NbO₂ at 1.9 Å"], "other_endings": ["in the same DFT with Nb₄O₅ ending in NbO₂, NbO₂ at 0.6 Å, Nb₂O at 2.0 Å, which ranks 0.56 J/m² behind: electron barrier 0.14 eV, hole barrier 3.37 eV, dipole +0.55 eV and work of separation 1.83 J/m², with a bare work function of 4.17 eV for Nb₄O₅ and Nb–O nearest across (its joined cell's furthest atom, of O, moved 2.86 Å; less sure, for charge in r²SCAN's own bands and a rearranged joined cell)", "in the same DFT with Nb₄O₅ ending in NbO₂, Nb₂O at 1.4 Å, NbO₂ at 2.8 Å, which ranks 0.61 J/m² behind: electron barrier 0.15 eV, hole barrier 3.37 eV, dipole +0.48 eV and work of separation 1.77 J/m², with a bare work function of 4.10 eV for Nb₄O₅ and Nb–O nearest across (its joined cell's furthest atom, of O, moved 2.70 Å; less sure, for charge in r²SCAN's own bands and a rearranged joined cell)"], "bonding": "shortest distance across 1.91 Å (Nb–O, the film's atom first); contacts within 1.17 times their covalent radii and 0.7 Å of both atoms' shortest: Nb–O 8.9 per nm² at 1.91–2.31 Å, O–Ti 3.0 per nm² at 2.01–2.05 Å, O–Ba 3.0 per nm² at 2.63–2.67 Å, Nb–Ba 1.5 per nm² at 3.31 Å", "structure": {"cell_A": [[3.972, 5.683, 0.0], [-7.943, 5.683, 0.0], [0.0, 0.0, 46.08]], "symbols": "O Ba Ti O O O Ba Ti O O O Ba Ti O O O Ba Ti O O O Ba Ti O O O Ba Ti O O O Ba Ti O O O Ba Ti O O O Ba Ti O O O Ba Ti O O O Ba Ti O O O Ba Ti O O O Ba Ti O O O Ba Ti O O O Ba Ti O O O Ba Ti O O O Ba Ti O O O Ba Ti O O O Ba Ti O O O Ba Ti O O O Ba Ti O O Nb O O O O Nb Nb Nb O Nb O O O O Nb Nb Nb O Nb O O O O Nb Nb Nb O Nb O O O O Nb Nb Nb O Nb O O O O Nb Nb Nb O Nb O O O O Nb Nb Nb O Nb O O O O Nb Nb Nb O Nb O O O O Nb Nb Nb O", "substrate_atoms": 105, "positions_from_the_learned_potential_A": [[-1.99, 7.1, 6.91], [-3.97, 5.69, 7.96], [-1.98, 8.31, 8.15], [-3.98, 8.7, 8.06], [-1.99, 7.2, 9.57], [-5.96, 4.43, 9.45], [-3.97, 8.54, 10.95], [-5.95, 5.6, 10.89], [-3.97, 5.75, 10.9], [-5.96, 4.35, 12.31], [-1.99, 7.2, 12.36], [-3.97, 5.69, 13.75], [-1.99, 8.47, 13.75], [-3.97, 8.6, 13.75], [-1.99, 7.2, 15.15], [-5.96, 4.35, 15.19], [-3.97, 8.53, 16.59], [-5.96, 5.62, 16.59], [-3.97, 5.76, 16.59], [-5.96, 4.35, 17.98], [-1.99, 7.2, 18.03], [-3.97, 5.69, 19.42], [-1.99, 8.47, 19.42], [-3.97, 8.6, 19.42], [-1.98, 7.17, 20.86], [-5.97, 4.36, 20.93], [-3.99, 8.55, 22.28], [-6.01, 5.64, 22.3], [-3.96, 5.75, 22.29], [-6.03, 4.36, 23.72], [-2.03, 7.26, 23.75], [-3.88, 5.72, 24.98], [-1.86, 8.57, 25.16], [-4.1, 8.61, 25.59], [-2.15, 7.32, 26.58], [-5.96, 7.1, 6.91], [0.0, 0.01, 7.96], [-5.95, 8.31, 8.15], [-0.0, 3.01, 8.06], [-5.96, 7.2, 9.57], [1.98, 4.43, 9.45], [0.0, 2.85, 10.95], [1.99, 5.6, 10.89], [-0.0, 0.06, 10.9], [1.99, 4.35, 12.31], [-5.96, 7.2, 12.36], [0.0, 0.01, 13.75], [-5.96, 8.47, 13.75], [0.0, 2.92, 13.75], [-5.96, 7.2, 15.15], [1.99, 4.35, 15.19], [0.0, 2.85, 16.59], [1.99, 5.62, 16.59], [0.0, 0.08, 16.59], [1.99, 4.35, 17.98], [-5.96, 7.2, 18.03], [0.0, 0.01, 19.42], [-5.96, 8.47, 19.42], [0.0, 2.92, 19.42], [-5.96, 7.2, 20.87], [2.0, 4.35, 20.91], [0.05, 2.88, 22.21], [2.0, 5.71, 22.19], [0.0, 0.1, 22.32], [2.06, 4.33, 23.78], [-5.92, 7.19, 23.91], [0.0, 0.06, 25.3], [1.91, 3.01, 25.11], [-0.04, 2.9, 24.95], [-5.99, 7.38, 27.07], [1.98, 7.1, 6.91], [0.0, 5.69, 7.96], [-1.98, 2.63, 8.15], [-3.98, 3.01, 8.06], [-1.99, 1.51, 9.57], [-1.99, 4.43, 9.45], [-3.97, 2.85, 10.95], [-1.98, 5.6, 10.89], [-0.0, 5.75, 10.9], [-1.99, 4.35, 12.31], [-1.99, 1.51, 12.36], [0.0, 5.69, 13.75], [-1.99, 2.78, 13.75], [-3.97, 2.92, 13.75], [-1.99, 1.51, 15.15], [-1.99, 4.35, 15.19], [-3.97, 2.85, 16.59], [-1.99, 5.62, 16.59], [-0.0, 5.76, 16.59], [-1.99, 4.35, 17.98], [-1.99, 1.51, 18.03], [0.0, 5.69, 19.42], [-1.99, 2.78, 19.42], [-3.97, 2.92, 19.42], [-1.98, 1.48, 20.85], [-1.98, 4.35, 20.91], [-4.01, 2.9, 22.21], [-2.0, 5.71, 22.19], [0.02, 5.76, 22.3], [-1.97, 4.4, 23.73], [-2.0, 1.5, 23.64], [-0.01, 5.9, 24.98], [-1.9, 2.85, 24.85], [-3.96, 2.95, 25.04], [-1.93, 1.68, 26.39], [1.23, 2.32, 38.84], [-0.93, 6.14, 39.17], [-3.04, 3.12, 39.17], [0.91, 4.3, 38.78], [-0.72, 1.95, 38.79], [2.95, 5.35, 38.67], [-2.22, 2.24, 37.49], [0.16, 5.65, 37.49], [-1.75, 4.45, 37.37], [2.94, 5.35, 36.08], [0.98, 4.36, 36.02], [-0.75, 1.87, 36.02], [-0.77, 6.15, 35.61], [-3.0, 2.97, 35.61], [1.23, 2.33, 35.5], [-1.52, 2.58, 34.2], [0.08, 4.86, 34.2], [2.01, 6.02, 34.2], [1.24, 2.32, 32.84], [-0.78, 6.19, 32.81], [-3.04, 2.97, 32.81], [0.96, 4.37, 32.37], [-0.77, 1.87, 32.38], [2.93, 5.34, 32.35], [-2.26, 2.23, 31.01], [0.13, 5.71, 30.97], [-1.99, 4.7, 30.88], [2.92, 5.36, 29.77], [1.07, 4.26, 29.76], [-0.66, 1.8, 29.74], [-0.69, 6.14, 29.01], [-2.99, 3.03, 29.16], [1.34, 2.22, 29.03], [-1.46, 2.54, 28.0], [0.23, 4.56, 27.96], [1.5, 4.37, 26.53], [-2.74, 5.17, 38.84], [-4.9, 8.99, 39.17], [-7.01, 5.96, 39.17], [-3.06, 7.14, 38.78], [-4.69, 4.79, 38.79], [-1.02, 8.19, 38.67], [-6.2, 5.08, 37.49], [-3.81, 8.49, 37.49], [-5.72, 7.3, 37.37], [-1.03, 8.2, 36.08], [-2.99, 7.2, 36.02], [-4.73, 4.71, 36.02], [-4.74, 8.99, 35.61], [-6.97, 5.81, 35.61], [-2.74, 5.17, 35.5], [-5.5, 5.42, 34.2], [-3.89, 7.7, 34.2], [-1.96, 8.86, 34.2], [-2.73, 5.16, 32.84], [-4.75, 9.03, 32.81], [-7.01, 5.81, 32.81], [-3.02, 7.21, 32.32], [-4.75, 4.71, 32.36], [-1.08, 8.22, 32.3], [-6.24, 5.11, 30.97], [-3.83, 8.51, 30.9], [-5.85, 7.41, 30.93], [-1.03, 8.26, 29.7], [-2.86, 7.3, 29.41], [-4.63, 4.73, 29.68], [-4.74, 9.02, 28.97], [-7.0, 5.79, 29.07], [-2.6, 5.18, 28.99], [-5.33, 5.5, 27.93], [-3.86, 7.74, 27.59], [-5.78, 4.46, 26.42]], "relaxed_positions_A": [[-1.99, 7.1, 6.91], [-3.97, 5.69, 7.96], [-1.98, 8.31, 8.15], [-3.98, 8.7, 8.06], [-1.99, 7.2, 9.57], [-5.96, 4.43, 9.45], [-3.97, 8.54, 10.95], [-5.95, 5.6, 10.89], [-3.97, 5.75, 10.9], [-5.96, 4.35, 12.31], [-1.99, 7.2, 12.36], [-3.97, 5.69, 13.75], [-1.99, 8.47, 13.75], [-3.97, 8.6, 13.75], [-1.99, 7.2, 15.15], [-5.96, 4.35, 15.19], [-3.97, 8.53, 16.59], [-5.96, 5.62, 16.59], [-3.97, 5.76, 16.59], [-5.96, 4.35, 17.98], [-1.99, 7.2, 18.03], [-3.97, 5.69, 19.42], [-1.99, 8.47, 19.42], [-3.97, 8.6, 19.42], [-1.98, 7.16, 20.85], [-5.98, 4.34, 20.91], [-3.98, 8.55, 22.28], [-5.99, 5.65, 22.26], [-3.98, 5.74, 22.28], [-6.05, 4.33, 23.72], [-2.03, 7.27, 23.76], [-3.89, 5.73, 24.92], [-1.83, 8.6, 25.15], [-4.14, 8.59, 25.67], [-2.13, 7.32, 26.59], [-5.96, 7.1, 6.91], [0.0, 0.01, 7.96], [-5.95, 8.31, 8.15], [-0.0, 3.01, 8.06], [-5.96, 7.2, 9.57], [1.98, 4.43, 9.45], [0.0, 2.85, 10.95], [1.99, 5.6, 10.89], [-0.0, 0.06, 10.9], [1.99, 4.35, 12.31], [-5.96, 7.2, 12.36], [0.0, 0.01, 13.75], [-5.96, 8.47, 13.75], [0.0, 2.92, 13.75], [-5.96, 7.2, 15.15], [1.99, 4.35, 15.19], [0.0, 2.85, 16.59], [1.99, 5.62, 16.59], [0.0, 0.08, 16.59], [1.99, 4.35, 17.98], [-5.96, 7.2, 18.03], [0.0, 0.01, 19.42], [-5.96, 8.47, 19.42], [0.0, 2.92, 19.42], [-5.96, 7.18, 20.88], [2.0, 4.34, 20.91], [0.05, 2.88, 22.22], [2.02, 5.7, 22.19], [0.0, 0.09, 22.32], [2.08, 4.31, 23.8], [-5.92, 7.19, 23.91], [0.01, 0.03, 25.31], [1.92, 2.98, 25.11], [-0.03, 2.89, 24.96], [-6.06, 7.34, 27.12], [1.98, 7.1, 6.91], [0.0, 5.69, 7.96], [-1.98, 2.63, 8.15], [-3.98, 3.01, 8.06], [-1.99, 1.51, 9.57], [-1.99, 4.43, 9.45], [-3.97, 2.85, 10.95], [-1.98, 5.6, 10.89], [-0.0, 5.75, 10.9], [-1.99, 4.35, 12.31], [-1.99, 1.51, 12.36], [0.0, 5.69, 13.75], [-1.99, 2.78, 13.75], [-3.97, 2.92, 13.75], [-1.99, 1.51, 15.15], [-1.99, 4.35, 15.19], [-3.97, 2.85, 16.59], [-1.99, 5.62, 16.59], [0.0, 5.76, 16.59], [-1.99, 4.35, 17.98], [-1.99, 1.51, 18.03], [0.0, 5.69, 19.42], [-1.99, 2.78, 19.42], [-3.97, 2.92, 19.42], [-1.98, 1.47, 20.85], [-1.98, 4.34, 20.9], [-4.0, 2.89, 22.21], [-1.98, 5.7, 22.18], [0.0, 5.75, 22.3], [-1.97, 4.38, 23.73], [-2.0, 1.48, 23.66], [-0.02, 5.87, 24.98], [-1.9, 2.84, 24.87], [-3.96, 2.93, 25.03], [-1.9, 1.74, 26.44], [1.38, 2.25, 38.91], [-0.78, 6.07, 39.24], [-2.89, 3.05, 39.24], [1.06, 4.23, 38.84], [-0.57, 1.88, 38.86], [3.1, 5.28, 38.73], [-2.07, 2.17, 37.56], [0.31, 5.58, 37.56], [-1.6, 4.38, 37.44], [3.09, 5.28, 36.15], [1.14, 4.29, 36.09], [-0.6, 1.8, 36.09], [-0.62, 6.08, 35.68], [-2.85, 2.9, 35.68], [1.38, 2.26, 35.57], [-1.37, 2.51, 34.26], [0.23, 4.79, 34.26], [2.16, 5.95, 34.26], [1.39, 2.25, 32.91], [-0.63, 6.12, 32.88], [-2.89, 2.9, 32.88], [1.11, 4.31, 32.42], [-0.62, 1.81, 32.42], [3.07, 5.29, 32.39], [-2.13, 2.17, 31.06], [0.3, 5.64, 31.04], [-1.8, 4.56, 30.97], [3.07, 5.32, 29.79], [1.22, 4.23, 29.8], [-0.55, 1.75, 29.73], [-0.6, 6.12, 29.06], [-2.86, 2.96, 29.23], [1.51, 2.16, 29.15], [-1.3, 2.65, 28.01], [0.37, 4.63, 28.03], [1.53, 4.41, 26.53], [-2.59, 5.1, 38.91], [-4.75, 8.92, 39.24], [-6.86, 5.89, 39.24], [-2.91, 7.07, 38.84], [-4.54, 4.72, 38.86], [-0.87, 8.12, 38.73], [-6.05, 5.01, 37.56], [-3.66, 8.42, 37.56], [-5.57, 7.23, 37.44], [-0.88, 8.13, 36.15], [-2.84, 7.13, 36.09], [-4.58, 4.64, 36.09], [-4.59, 8.92, 35.68], [-6.82, 5.74, 35.68], [-2.59, 5.1, 35.57], [-5.35, 5.35, 34.26], [-3.74, 7.63, 34.26], [-1.81, 8.79, 34.26], [-2.58, 5.09, 32.91], [-4.6, 8.96, 32.88], [-6.86, 5.74, 32.88], [-2.87, 7.14, 32.37], [-4.6, 4.65, 32.41], [-0.93, 8.15, 32.36], [-6.09, 5.01, 31.04], [-3.67, 8.46, 30.97], [-5.68, 7.34, 30.97], [-0.9, 8.18, 29.75], [-2.76, 7.24, 29.47], [-4.52, 4.62, 29.72], [-4.62, 8.97, 28.99], [-6.82, 5.76, 29.15], [-2.45, 5.11, 29.14], [-5.21, 5.44, 27.96], [-3.83, 7.67, 27.61], [-5.74, 4.5, 26.39]], "largest_force_eV_per_A": 0.041}, "notes_on_the_results": {"warnings": ["BaTiO₃'s bare levels, and so the dipole, are those of its partly filled plane, and may be far from a real surface's. So may the line-up, where the crystals hardly bond.", "The Fermi level has reached r²SCAN's own conduction band, whose carriers hold it back, so the barriers are less sure. The edges are read just behind the relaxed atoms.", "The joined cell has rearranged, moving an atom of O in Nb₄O₅ by 2.1 Å, and another search could end elsewhere.", "The crystals have begun to react or mix, and the values include that. These atoms have lost at least half of their shortest bonds to their own crystal, and are bonded to the other: 2 O of Nb₄O₅ (from Nb to Ti).", "Alone, the slab of Nb₄O₅ has rearranged, moving an atom of O by 2.7 Å. Its bare levels are that slab's, and the work is measured against it."]}, "run_times": ["structure search with the learned potential PET-MAD and D3 (177 atoms): 560 s on 16 vCPUs (AMD EPYC).", "r²SCAN+rVV10 potentials and edges of a bulk crystal in our DFT code (5 atoms): 17 s on 16 vCPUs (Intel Xeon).", "HSE06 band edges of a bulk crystal in our DFT code (5 atoms): 19 s on 16 vCPUs (Intel Xeon).", "r²SCAN+rVV10 relaxation of a slab in our DFT code, 7 runs (72 to 177 atoms): 78 to 1,092 s each on 16 vCPUs (Intel Xeon).", "r²SCAN+rVV10 single point of a slab in our DFT code, 3 runs (177 atoms): 198 to 414 s each on 60 vCPUs (AMD EPYC, Intel Xeon).", "r²SCAN+rVV10 single point of a slab in our DFT code, 4 runs (72 to 105 atoms): 93 to 506 s each on 16 vCPUs (Intel Xeon)."]}